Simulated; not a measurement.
{"series": "Core-level shifts of the host's atoms around a guest on a site of Al next to an interstitial H in zinc-blende AlAs", "what_changes": "the guest and the charge, and with them at times the shape or the kind of site", "about": "These values are gathered from the members' own records, and the series may have further members that aren't given here. A pair of members is compared in the methods that have both. The methods disagree on it if two put it in opposite orders, each by more than any stated margin, and it's otherwise too close to tell if one is within that margin. Signs are counted likewise. A percentage is null where the mean size is within the margin. Agreement between methods doesn't show that they're right.", "quantities": [{"quantity": "the As 3d shift of any As that is bonded to H, or else of the defect's own As, or else of the one whose bonds it changes most, or if our count of bonds finds none, of the one within 5.5 Å that has the largest initial-state shift, against its own site in the perfect crystal (or, if it's on none, the mean of the sites), in eV", "methods_and_checks": ["Each is a ΔSCF shift in VASP, with a whole core hole, on r²SCAN's structure in a cell of 216 sites, and is positive for a higher binding energy. A small v is a vacancy. This method missed its lab check: r²SCAN's shifts of hosts' atoms were a mean 56% off those measured for the same bonds at surfaces, at interfaces and in films, mostly too large at charged defects and too small at neutral ones, and its shifts of guests were 89% off. That of Si–H in silicon had the wrong sign, and no metal's line was checked. This PAW file for As freezes the shallow 3d shell that holds the hole, which can put its shifts off, above all beside O or F. With one k-point, atoms that should be alike beside a deep defect in silicon can differ in their places and shifts, and the most shifted of them is the one given. This host has shown the same error."], "members": [{"member": "Be_Al–H_i(0)", "note": "The As is on or near a site of its own, 1.5 Å from the nearest part of the defect, and has 1 H at 1.53 Å and 3 Al at 2.47 Å.", "r²SCAN": 0.72, "HSE06": 0.72, "PBEsol": 0.61}, {"member": "Si_Al–H_i(0)", "note": "The As is on or near a site of its own, 2.4 Å from the nearest part of the defect, and has 1 Si at 2.39 Å and 3 Al at 2.47 Å. Another As shifts the other way, by -0.37 eV in r²SCAN.", "r²SCAN": 0.24, "HSE06": 0.25, "PBEsol": 0.21}], "agreement": {"margin": 0.1, "all methods": {"on_each_member's_sign": {"agree": 2, "disagree": 0}, "on_each_pair's_order": {"agree": 1, "disagree": 0}}, "HSE06 against r²SCAN": {"on_each_member's_sign": {"agree": 2, "disagree": 0}, "on_each_pair's_order": {"agree": 1, "disagree": 0}, "mean_difference": 0.005, "mean_absolute_difference_as_percent_of_the_mean_size": 1.0, "mean_absolute_difference_in_changes_between_members_as_percent_of_their_mean_size": 2.1}, "PBEsol against r²SCAN": {"on_each_member's_sign": {"agree": 2, "disagree": 0}, "on_each_pair's_order": {"agree": 1, "disagree": 0}, "mean_difference": -0.07, "mean_absolute_difference_as_percent_of_the_mean_size": 14.6, "mean_absolute_difference_in_changes_between_members_as_percent_of_their_mean_size": 16.7}}}]}